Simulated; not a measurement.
{"formula": "ThAg2P2", "space_group": "P-3m1", "property": "Bader charges", "method": {"name": "r²SCAN, with Bader's analysis of the density", "program": "our DFT code", "known_error": "In our tests on over 100 crystals, our DFT code's and VASP's mean charges of an element differed by 0.01 e in the median, and by about 0.3 e at most, in perchlorates, where our DFT code's match a calculation with all the electrons."}, "notes": ["A Bader charge is not an oxidation state: in a salt it's usually smaller, and in an alloy it also counts how the atoms share the space.", "Our own script averages the atoms' charges, and gives any maximum of the density on a bond between two like atoms of a non-metal or metalloid to those atoms.", "The values leave out spin–orbit coupling.", "The remaining notes are on the crystal's structure and ground state.", "The gap in r²SCAN is typically 20 to 30% too narrow, by our tests."], "structure": {"cell": {"a": 4.244, "c": 6.756}, "sites": [["Th", "1a", 0, 0, 0], ["Ag", "2d", "1/3", "2/3", 0.3703], ["P", "2d", "1/3", "2/3", 0.7664]], "relaxed_in": "r²SCAN", "starting_structure": "a guess, made by putting other elements into another crystal's structure, and relaxing or resizing it with learned potentials"}, "values": {"mean_charges_e": {"Th": 2.05, "Ag": 0.14, "P": -1.17}, "mean_basin_volumes_Å3": {"Th": 21.4, "Ag": 19.6, "P": 22.4}}, "ground_state": {"method": "r²SCAN", "program": "our DFT code", "energy_above_hull_meV_per_atom": 2, "magnetic_order": "none"}, "run_times": {"this_property": ["Our DFT code, r²SCAN single point with Bader charges (5 atoms, 450 k-points): 10 s on 4 vCPUs (Intel Xeon)."]}}